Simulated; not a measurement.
{"formula": "YMg4Pd2", "space_group": "P4_2/mnm", "property": "orbital make-up of the electronic states", "method": {"name": "r²SCAN, with Löwdin's projections of the states", "program": "our DFT code", "known_error": "In our tests on 61 crystals, our DFT code and VASP agreed within 0.05 eV on a centre and 1 point on a share nine times in ten, but another choice of orbitals often changes a share by 10 to 60% of itself, and typically moves a centre by 0.1 eV, or by 0.3 for an early metal's d and 0.7 for a metal's p."}, "notes": ["Our DFT code projects the states on free atoms' orbitals, made orthogonal by Löwdin's method, and our own script averages over energy, so counts and shares are approximate.", "A shell's centre is the mean energy of the middle 80% of its filled states, over all its element's atoms, and its marks are the means around their 10% and 90% points. Its count includes its share of the bonds, so a formally empty shell has one too.", "Energies are from the Fermi level, and states are counted down to −12 eV, or −17 for Y 4d. A shell may have gaps between its marks, so its centre is a mean and needn't be a level. Weight in a distant band can pull a mark far out, and the centre too.", "Densities of states are of both spins, and are converged to about 5%, except beside narrow peaks and in dips. Those at the Fermi level are averaged over about 0.1 eV, so beside a steep edge they take in its tail.", "The d shell of Y is wide enough to take in part of the neighbours' states, so its weight in the filled states and at the Fermi level can be too high."], "caution": "Some of these results are doubtful; see the notes after them.", "structure": {"cell": {"a": 7.992, "c": 4.473}, "sites": [["Y", "2a", 0, 0, 0], ["Mg", "8i", 0.1654, 0.5852, 0], ["Pd", "4f", 0.2641, 0.2641, 0]], "relaxed_in": "r²SCAN", "starting_structure": "a guess, made by putting other elements into a known structure and scaling its cell"}, "values": {"filled_shells": {"Y 4d": {"electrons_per_atom": 2.1, "centre_eV": -1.96, "lower_mark_eV": -4.2, "upper_mark_eV": -0.2}, "Pd 4d": {"electrons_per_atom": 9.6, "centre_eV": -3.29, "lower_mark_eV": -3.9, "upper_mark_eV": -2.6}}, "states_at_the_fermi_level_per_eV_per_atom": 0.5, "mean_states_per_eV_per_atom_in_ranges_from_the_fermi_level": {"−1.5 to 0 eV": 0.4, "−0.3 to 0 eV": 0.5, "0 to 0.3 eV": 0.51, "0 to 1.5 eV": 0.52}, "shares_at_the_fermi_level_percent": {"Y 4d": 35, "Pd 4d": 7, "the rest": 58}, "states_at_the_fermi_level_per_eV_per_atom_of_its_element": {"Y 4d": 1.22, "Pd 4d": 0.12}}, "ground_state": {"method": "r²SCAN", "program": "our DFT code", "energy_above_hull_meV_per_atom": 46, "magnetic_order": "none"}, "notes_on_the_results": {"notes": ["Within 1.5 eV of the Fermi level the density of states, per eV and atom and averaged over about 0.1 eV, is highest (0.61) at +0.60 eV. Within 1.5 eV of the Fermi level it is lowest (0.32) at −1.35 eV.", "The rest of the states lies in shells that aren't named, such as most elements' outer s, or in no orbital, as between the atoms. At the Fermi level it is so large that the named shells are a poor description. Most metals' empty p shells aren't projected on, so their neighbours' counts and shares take in part of that weight."]}, "run_times": {"this_property": ["Our DFT code, r²SCAN single point with density of states (14 atoms, 200 k-points, 1,215-point k-mesh for the density of states): 26 s on 16 vCPUs (Intel Xeon)."]}}